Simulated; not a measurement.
{"formula": "Sc8PtIn3", "space_group": "P6_3mc", "property": "orbital make-up of the electronic states", "method": {"name": "r²SCAN, with Löwdin's projections of the states", "program": "our DFT code", "known_error": "In our tests on 61 crystals, our DFT code and VASP agreed within 0.05 eV on a centre and 1 point on a share nine times in ten, but another choice of orbitals often changes a share by 10 to 60% of itself, and typically moves a centre by 0.1 eV, or by 0.3 for an early metal's d and 0.7 for a metal's p."}, "notes": ["Our DFT code projects the states on free atoms' orbitals, made orthogonal by Löwdin's method, and our own script averages over energy, so counts and shares are approximate.", "A shell's centre is the mean energy of the middle 80% of its filled states, over all its element's atoms, and its marks are the means around their 10% and 90% points. Its count includes its share of the bonds, so a formally empty shell has one too.", "Energies are from the Fermi level, and states are counted down to −12 eV, or −17 for Sc 3d, In 5s and In 5p. A shell may have gaps between its marks, so its centre is a mean and needn't be a level. Weight in a distant band can pull a mark far out, and the centre too.", "Densities of states are of both spins, and are converged to about 5%, except beside narrow peaks and in dips. Those at the Fermi level are averaged over about 0.1 eV, so beside a steep edge they take in its tail.", "The rest of the states lies in shells that aren't named, such as most elements' outer s, or in no orbital, as between the atoms. Most metals' empty p shells aren't projected on, so their neighbours' counts and shares take in part of that weight.", "The d shell of Sc is wide enough to take in part of the neighbours' states, so its weight in the filled states and at the Fermi level can be too high.", "These states are calculated without spin–orbit coupling, which would split In 5p and Pt 5d."], "caution": "The crystal's structure or ground state is in some doubt; see the notes after the results.", "values": {"filled_shells": {"Sc 3d": {"electrons_per_atom": 1.8, "centre_eV": -1.61, "lower_mark_eV": -4.5, "upper_mark_eV": -0.4}, "Pt 5d": {"electrons_per_atom": 8.8, "centre_eV": -4.08, "lower_mark_eV": -4.3, "upper_mark_eV": -3.5}, "In 5s": {"electrons_per_atom": 1.3, "centre_eV": -6.1, "lower_mark_eV": -7.2, "upper_mark_eV": -3.7}, "In 5p": {"electrons_per_atom": 2.9, "centre_eV": -2.08, "lower_mark_eV": -4.0, "upper_mark_eV": -0.9}}, "states_at_the_fermi_level_per_eV_per_atom": 0.43, "mean_states_per_eV_per_atom_in_ranges_from_the_fermi_level": {"−1.5 to 0 eV": 0.72, "−0.3 to 0 eV": 0.31, "0 to 0.3 eV": 0.91, "0 to 1.5 eV": 1.28}, "shares_at_the_fermi_level_percent": {"Sc 3d": 82, "In 5p": 7, "Pt 5d": 1, "the rest": 9}, "states_at_the_fermi_level_per_eV_per_atom_of_its_element": {"Sc 3d": 0.53, "Pt 5d": 0.07, "In 5s": 0.005, "In 5p": 0.13}}, "structure": {"cell": {"a": 9.841, "c": 6.432}, "sites": [["Sc", "2a", 0, 0, 0], ["Sc", "2b", "1/3", "2/3", 0.1224], ["Sc", "6c", 0.1746, 0.8254, 0.7682], ["Sc", "6c", 0.4746, 0.5254, 0.4903], ["Pt", "2b", "1/3", "2/3", 0.7152], ["In", "6c", 0.1642, 0.8358, 0.245]], "relaxed_in": "r²SCAN", "starting_structure": "a guess, made by putting other elements into another crystal's structure, and relaxing or resizing it with learned potentials"}, "ground_state": {"method": "r²SCAN", "program": "our DFT code", "energy_above_hull_meV_per_atom": 0, "magnetic_order": "antiferromagnetic", "kind_of_order_is_decided_in_this_method": false}, "notes_on_the_results": {"notes": ["Within 1.5 eV of the Fermi level the density of states, per eV and atom and averaged over about 0.1 eV, is highest (1.79) at +0.70 eV. Within 1.5 eV of the Fermi level it is lowest (0.26) at −0.25 eV.", "The remaining notes are on the crystal's structure and ground state.", "The magnetic order is undecided, since the lowest states are too close to rank with confidence. DFT often gives a metal weak moments that the real one lacks, so this one's may not be real."]}, "run_times": {"this_property": ["Our DFT code, r²SCAN single point with density of states (48 atoms, 72 k-points, 280-point k-mesh for the density of states, spin-polarised): 74 min on 16 vCPUs (Intel Xeon)."]}}